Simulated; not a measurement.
{"material": "Pm-3m Cu₃Au(100) on P-1 Nb₂Se₉(001)", "family": "metals on semiconductors and insulators", "design": {"substrate": "Nb2Se9", "film": "Cu3Au", "fit": 1}, "method": "One abrupt interface between two stoichiometric slabs in vacuum, at 0 K, with the film strained to the substrate. Indices are on the axes of each space group's standard setting. Each crystal was relaxed beforehand in r²SCAN+rVV10 in VASP. The learned potential PET-MAD ranked its faces and endings, and with D3 chose the arrangement, and but for magnetic metals and some other magnets set the film's thinning and inner displacements and each slab's far face, which DFT holds as they are. r²SCAN+rVV10 in our DFT code (PAW, 480 eV, dipole correction) relaxed up to 6 Å on each side of the interface, and the same atoms of each slab alone, for up to three pairs of endings. The values are those of the pair with the highest work of separation less the cost of its two cuts, which is the potential's less what the bare slabs gain in DFT. Band edges are those of the unstrained bulk crystals in HSE06, plus any spin–orbit shift from r²SCAN in VASP, lined up by the atoms' potentials in each slab's middle, and followed to the interface along any field there.", "check_against_measurements": {"summary": "The barriers were compared with published measurements on 249 pairs, whatever face was measured and with a pair's two barriers related by its measured gap, and were 0.45 eV off for electrons and 0.53 for holes (root mean square), with the largest misses on wide gaps. Their differences between two substrates under one metal beat predicting none, though for electrons only narrowly without the gaps of over 5 eV, but those between two metals on one substrate didn't: they were 0.44 eV off against 0.38, though 70% of those measured at 0.2 eV or more had the right sign. The works were compared with those of 62 pairs, mostly from liquid drops on ceramics or glass and then raised by 28% (the median by which the solid metals' calculated surface energies exceed their liquids' measured surface tensions), and were 0.76 J/m² too high on average, most of all on nitrides, SiC and diamond, and their differences were worse than predicting none (1.04 against 0.54 J/m²). The dipole is unchecked. Where two metals' barriers were calculated to differ by 0.65 eV or more, the measured difference was typically a third of that, so a ranking of metals is the calculation's, and may not hold in real contacts. The 25 electron barriers that were calculated at 0.6 eV or less, with 1.5 eV or more for holes, were 0.5 eV too low on average. About a fifth of the library was added after this comparison: most of its magnets, ordered alloys and semimetals, every crystal of over 24 atoms, and those with Pr, Nd or a noble gas. Eleven electron barriers with those metals, seven of them Cr's, were then 0.77 eV off, or 0.43 without Cr on BN, which was 2.2 eV too low. Three more were stopped unfinished.", "properties": {"electron barrier": {"bar": "missed, with an error in a change of substrate of 0.63 eV, against a bar of 0.40 and 1.31 for predicting no change", "least_change_taken_as_resolved": "0.65 eV"}, "hole barrier": {"bar": "missed, with an error in a change of substrate of 0.80 eV, against a bar of 0.40 and 1.71 for predicting no change", "least_change_taken_as_resolved": "0.8 eV"}}, "failed": {"a barrier's change between two metals on one substrate": "an error of 0.44 eV, against a bar of 0.40 and 0.38 for predicting no change", "work of separation": "an error in a change of 1.04 J/m², against a bar of 0.45 and 0.54 for predicting no change"}}, "known_limit": "Against measurements of liquid metals on crystals with a gap, this method's works of separation did worse than predicting no change. They are those of ideal, clean faces, and can be many times the measured ones, above all on diamond, SiC and nitrides.", "warnings": ["Nothing tests how far the two crystals would react in time, or whether this interface could be grown. Other faces, endings or oxygen contents can give very different values."], "caution": "Some of these results are doubtful; see the notes after them.", "substrate": {"formula": "Nb2Se9", "space_group": "P-1", "lattice_lengths_A": [8.204, 8.385, 8.469], "face": "(001)", "cells_in_the_ending": 1, "outer_planes_before_relaxing": "Se₂, NbSe₂ at 2.3 Å (the cut goes through a plane of Se₄, and leaves it partly filled, with Se₂)", "on_the_relaxed_bare_face": "each element's outermost atom lies at a depth of 0.0 Å for Se and 2.0 Å for Nb", "hse06_gap_eV": 1.49, "r2scan_rvv10_gap_without_spin_orbit_coupling_eV": 0.92, "spin_orbit_coupling_included": true, "bare_ionisation_energy_eV": 6.03, "bare_electron_affinity_eV": 4.54}, "film": {"formula": "Cu3Au", "space_group": "Pm-3m", "lattice_lengths_A": [3.726, 3.726, 3.726], "face": "(100)", "cells_in_the_ending": 1, "outer_planes_before_relaxing": "Cu₂, CuAu at 1.9 Å", "on_the_relaxed_bare_face": "each element's outermost atom lies at a depth of 0.0 Å for Cu and 1.9 Å for Au", "note": "The lattice lengths are the unstrained crystal's, and the bare levels the strained film's.", "bare_work_function_eV": 4.58}, "fit": "5 cells of Cu₃Au(100) on 1 of Nb₂Se₉(001), with [02-1] along [100], in 68.7 Å² and 146 atoms; the film is strained by +1.8% and −2.7% in the plane and +0.8% along its normal", "values": {"electron_barrier_eV": 0.69, "hole_barrier_eV": 0.8, "work_of_separation_J_per_m2": 2.04, "shortest_distance_across_A": 2.35, "interface_dipole_eV": -0.65}, "standard_errors": {}, "definitions": {"electron_barrier_eV": "The substrate's conduction edge less the Fermi level.", "hole_barrier_eV": "The Fermi level less the substrate's valence edge.", "work_of_separation_J_per_m2": "The energy to part the interface into two relaxed slabs, with the film still strained.", "shortest_distance_across_A": "The shortest distance between an atom of the substrate and one of the film.", "interface_dipole_eV": "How far joining raises the film's levels against the substrate's, from where a common vacuum level puts them."}, "search": ["the learned potential PET-MAD, with D3's dispersion, relaxed 32 placings of 2 pairs of endings, and has a work of separation of 2.26 J/m² for this one", "Nb₂Se₉ ends, before relaxing and in one cell of its face, in Se₂, NbSe₂ at 2.3 Å (the cut goes through a plane of Se₄, and leaves it partly filled, with Se₂)", "Cu₃Au ends, before relaxing and in one cell of its face, in Cu₂, CuAu at 1.9 Å"], "other_endings": [], "bonding": "shortest distance across 2.35 Å (Cu–Se, the film's atom first); contacts within 1.17 times their covalent radii and 0.7 Å of both atoms' shortest: Cu–Se 26.2 per nm² at 2.35–2.72 Å, Cu–Nb 5.8 per nm² at 2.84–2.99 Å", "structure": {"cell_A": [[8.204, 0.0, 0.0], [-0.328, 8.379, 0.0], [0.0, 0.0, 56.0]], "symbols": "Se Se Se Se Nb Se Se Se Nb Se Se Se Se Nb Se Se Se Se Se Nb Se Se Se Se Nb Se Se Se Se Se Nb Se Se Se Se Nb Se Se Se Se Se Nb Se Se Se Se Nb Se Se Se Se Se Nb Se Se Se Se Nb Se Se Se Nb Se Se Se Se Cu Au Cu Cu Cu Au Cu Cu Cu Au Cu Cu Cu Au Cu Cu Cu Au Cu Cu Cu Au Cu Cu Cu Au Cu Cu Cu Au Cu Cu Cu Au Cu Cu Cu Au Cu Cu Cu Au Cu Cu Cu Au Cu Cu Cu Au Cu Cu Cu Au Cu Cu Cu Au Cu Cu Cu Au Cu Cu Cu Au Cu Cu Cu Au Cu Cu Cu Au Cu Cu Cu Au Cu Cu", "substrate_atoms": 66, "positions_from_the_learned_potential_A": [[4.67, 4.09, 7.6], [6.63, 2.85, 7.64], [1.27, 1.84, 9.68], [4.17, 0.46, 9.52], [5.07, 2.66, 9.64], [2.61, 3.65, 10.36], [7.26, 2.11, 10.92], [1.62, 7.34, 11.85], [2.87, 1.46, 11.83], [5.16, 2.91, 12.19], [0.77, 2.37, 13.12], [3.61, 7.69, 12.99], [7.1, 7.56, 13.77], [1.73, 0.14, 14.18], [2.81, 2.48, 14.31], [6.26, 0.4, 15.41], [1.56, 6.19, 15.6], [5.1, 5.22, 15.63], [7.13, 4.11, 15.72], [7.18, 6.67, 16.36], [0.46, 0.72, 16.49], [2.6, 8.11, 16.51], [2.4, 3.19, 17.91], [4.87, 2.21, 17.93], [6.03, 4.63, 18.05], [6.08, 7.2, 18.69], [-0.09, 6.08, 18.78], [3.45, 5.12, 18.81], [7.28, 2.52, 19.0], [2.61, 0.33, 20.17], [3.59, 2.77, 20.22], [6.09, 3.76, 20.64], [1.4, 3.68, 21.37], [4.57, 0.6, 21.38], [8.08, 0.53, 22.11], [2.38, 1.51, 22.53], [3.36, 3.96, 22.58], [6.89, 1.77, 23.75], [2.19, 7.55, 23.94], [5.73, 6.58, 23.97], [7.77, 5.47, 24.06], [7.82, 8.04, 24.7], [1.1, 2.08, 24.82], [3.57, 1.1, 24.84], [3.04, 4.55, 26.24], [5.51, 3.57, 26.26], [6.66, 5.99, 26.38], [7.04, 0.18, 27.03], [0.54, 7.45, 27.12], [4.09, 6.48, 27.15], [7.92, 3.88, 27.34], [3.36, 1.64, 28.44], [4.28, 4.1, 28.57], [6.7, 5.19, 28.93], [2.04, 4.82, 29.7], [5.34, 1.95, 29.81], [0.95, 1.21, 30.69], [3.06, 2.68, 30.79], [3.95, 5.13, 31.01], [7.65, 2.96, 31.03], [3.25, 1.81, 33.28], [0.68, 2.36, 33.11], [1.39, 4.87, 33.64], [6.42, 3.31, 33.79], [-0.29, 8.32, 33.71], [4.67, 6.72, 33.81], [7.15, 5.8, 48.26], [7.87, 8.31, 48.4], [0.55, 6.64, 46.52], [6.26, 7.47, 46.53], [7.14, 5.8, 44.66], [7.86, 8.31, 44.65], [0.55, 6.64, 42.79], [6.26, 7.48, 42.79], [7.14, 5.8, 40.92], [7.86, 8.32, 40.92], [0.56, 6.64, 39.06], [6.25, 7.48, 39.05], [7.15, 5.8, 37.23], [7.87, 8.31, 37.21], [0.57, 6.62, 35.28], [6.27, 7.52, 35.34], [0.71, 2.44, 48.26], [1.43, 4.96, 48.4], [2.32, 3.29, 46.52], [8.03, 4.12, 46.53], [0.71, 2.45, 44.66], [1.43, 4.96, 44.65], [2.32, 3.29, 42.79], [8.03, 4.13, 42.79], [0.71, 2.45, 40.92], [1.43, 4.96, 40.92], [2.32, 3.29, 39.05], [8.03, 4.12, 39.04], [0.72, 2.45, 37.22], [1.46, 4.98, 37.19], [2.32, 3.26, 35.25], [8.03, 4.15, 35.35], [3.93, 4.12, 48.26], [4.65, 6.63, 48.4], [5.54, 4.96, 46.52], [3.04, 5.8, 46.53], [3.93, 4.13, 44.66], [4.65, 6.64, 44.65], [5.53, 4.96, 42.79], [3.04, 5.8, 42.79], [3.93, 4.13, 40.92], [4.65, 6.64, 40.92], [5.53, 4.96, 39.05], [3.04, 5.8, 39.06], [3.92, 4.11, 37.18], [4.64, 6.63, 37.2], [5.55, 5.01, 35.31], [3.05, 5.74, 35.25], [5.7, 0.77, 48.26], [6.42, 3.28, 48.4], [7.31, 1.61, 46.52], [4.81, 2.45, 46.53], [5.7, 0.77, 44.66], [6.42, 3.29, 44.65], [7.31, 1.61, 42.79], [4.81, 2.45, 42.79], [5.7, 0.77, 40.92], [6.42, 3.29, 40.92], [7.3, 1.62, 39.05], [4.8, 2.44, 39.05], [5.69, 0.78, 37.2], [6.4, 3.29, 37.19], [7.32, 1.61, 35.31], [4.75, 2.42, 35.25], [2.16, 7.47, 48.26], [3.21, 1.61, 48.4], [3.77, 8.31, 46.52], [1.6, 0.77, 46.53], [2.16, 7.48, 44.66], [3.21, 1.61, 44.65], [3.76, 8.32, 42.79], [1.6, 0.77, 42.79], [2.15, 7.48, 40.92], [3.2, 1.61, 40.92], [3.75, 8.31, 39.05], [1.61, 0.78, 39.05], [2.16, 7.48, 37.18], [3.21, 1.61, 37.15], [3.74, 8.33, 35.27], [1.64, 0.76, 35.29]], "relaxed_positions_A": [[4.67, 4.09, 7.6], [6.63, 2.85, 7.64], [1.27, 1.84, 9.68], [4.17, 0.46, 9.52], [5.07, 2.66, 9.64], [2.61, 3.65, 10.36], [7.26, 2.11, 10.92], [1.62, 7.34, 11.85], [2.87, 1.46, 11.83], [5.16, 2.91, 12.19], [0.77, 2.37, 13.12], [3.61, 7.69, 12.99], [7.1, 7.56, 13.77], [1.73, 0.14, 14.18], [2.81, 2.48, 14.31], [6.26, 0.4, 15.41], [1.56, 6.19, 15.6], [5.1, 5.22, 15.63], [7.13, 4.11, 15.72], [7.18, 6.67, 16.36], [0.46, 0.72, 16.49], [2.6, 8.11, 16.51], [2.4, 3.19, 17.91], [4.87, 2.21, 17.93], [6.03, 4.63, 18.05], [6.08, 7.2, 18.69], [-0.09, 6.08, 18.78], [3.45, 5.12, 18.81], [7.28, 2.52, 19.0], [2.61, 0.33, 20.17], [3.59, 2.77, 20.22], [6.09, 3.76, 20.64], [1.4, 3.68, 21.37], [4.57, 0.6, 21.38], [8.08, 0.53, 22.11], [2.38, 1.51, 22.53], [3.36, 3.96, 22.58], [6.89, 1.77, 23.75], [2.19, 7.55, 23.94], [5.73, 6.58, 23.97], [7.77, 5.47, 24.06], [7.82, 8.04, 24.7], [1.1, 2.08, 24.82], [3.57, 1.1, 24.84], [3.04, 4.55, 26.24], [5.51, 3.57, 26.26], [6.66, 5.99, 26.38], [7.04, 0.18, 27.03], [0.54, 7.45, 27.12], [4.09, 6.48, 27.15], [7.92, 3.88, 27.34], [3.38, 1.63, 28.42], [4.26, 4.1, 28.56], [6.7, 5.2, 28.93], [2.02, 4.89, 29.65], [5.3, 1.96, 29.81], [0.87, 1.23, 30.62], [2.99, 2.72, 30.75], [3.92, 5.17, 30.98], [7.64, 3.02, 31.08], [3.29, 1.86, 33.17], [0.69, 2.35, 33.12], [1.43, 4.85, 33.66], [6.39, 3.28, 33.83], [-0.23, 8.3, 33.71], [4.65, 6.76, 33.84], [7.13, 5.79, 48.33], [7.85, 8.3, 48.46], [0.54, 6.63, 46.58], [6.24, 7.47, 46.59], [7.13, 5.79, 44.72], [7.85, 8.31, 44.71], [0.53, 6.63, 42.86], [6.24, 7.47, 42.86], [7.13, 5.79, 40.98], [7.85, 8.31, 40.98], [0.55, 6.64, 39.11], [6.24, 7.46, 39.1], [7.15, 5.79, 37.24], [7.85, 8.3, 37.24], [0.57, 6.61, 35.32], [6.29, 7.53, 35.34], [0.7, 2.44, 48.33], [1.42, 4.95, 48.46], [2.31, 3.28, 46.58], [8.02, 4.12, 46.59], [0.7, 2.44, 44.72], [1.42, 4.95, 44.71], [2.31, 3.28, 42.86], [8.02, 4.12, 42.86], [0.7, 2.44, 40.98], [1.42, 4.96, 40.98], [2.31, 3.28, 39.09], [8.02, 4.11, 39.08], [0.7, 2.45, 37.21], [1.45, 4.97, 37.22], [2.3, 3.24, 35.29], [8.03, 4.15, 35.35], [3.92, 4.11, 48.33], [4.64, 6.63, 48.46], [5.53, 4.95, 46.58], [3.03, 5.79, 46.59], [3.91, 4.12, 44.72], [4.64, 6.63, 44.71], [5.52, 4.96, 42.86], [3.03, 5.79, 42.86], [3.91, 4.12, 40.98], [4.64, 6.63, 40.98], [5.52, 4.94, 39.1], [3.04, 5.8, 39.1], [3.91, 4.11, 37.19], [4.65, 6.61, 37.23], [5.57, 5.03, 35.31], [3.06, 5.73, 35.28], [5.69, 0.76, 48.33], [6.41, 3.27, 48.46], [7.3, 1.6, 46.58], [4.8, 2.44, 46.59], [5.69, 0.77, 44.72], [6.41, 3.28, 44.71], [7.29, 1.6, 42.86], [4.8, 2.44, 42.86], [5.69, 0.77, 40.98], [6.41, 3.28, 40.98], [7.3, 1.62, 39.08], [4.79, 2.44, 39.09], [5.69, 0.77, 37.21], [6.39, 3.29, 37.2], [7.32, 1.6, 35.35], [4.73, 2.37, 35.26], [2.15, 7.46, 48.33], [3.19, 1.6, 48.46], [3.75, 8.31, 46.58], [1.59, 0.76, 46.59], [2.14, 7.47, 44.72], [3.19, 1.6, 44.71], [3.75, 8.31, 42.86], [1.58, 0.77, 42.86], [2.14, 7.47, 40.98], [3.19, 1.6, 40.98], [3.76, 8.32, 39.09], [1.59, 0.78, 39.1], [2.16, 7.47, 37.22], [3.19, 1.6, 37.19], [3.73, 8.31, 35.34], [1.62, 0.76, 35.35]], "largest_force_eV_per_A": 0.057}, "notes_on_the_results": {"warnings": ["The slab of Nb₂Se₉ carries a field, by which its levels are put 0.30 eV lower at the interface than in its middle. The values are less sure for that.", "Alone, the slab of Nb₂Se₉ has states deep in its gap, as a face that isn't fully reconstructed does. Its bare levels, the dipole and the work may therefore be far from a real surface's, and so may the line-up where the crystals hardly bond.", "The joined cell has rearranged, moving an atom of Se in Nb₂Se₉ by 4.3 Å, and another search could end elsewhere.", "The crystals have begun to react or mix, and the values include that. These atoms have lost at least half of their shortest bonds to their own crystal, and are bonded to the other: 3 Se of Nb₂Se₉ (from Se to Cu)."]}, "run_times": ["structure search with the learned potential PET-MAD and D3 (146 atoms): 497 s on 16 vCPUs (AMD EPYC).", "r²SCAN+rVV10 potentials and edges of a bulk crystal in our DFT code (22 atoms): 24 s on 16 vCPUs (AMD EPYC).", "HSE06 band edges of a bulk crystal in our DFT code (22 atoms): 25 s on 60 vCPUs (AMD EPYC).", "r²SCAN+rVV10 relaxation of a slab in our DFT code, 3 runs (66 to 146 atoms): 67 to 785 s each on 16 vCPUs (AMD EPYC, Intel Xeon).", "r²SCAN+rVV10 single point of a slab in our DFT code, 3 runs (66 to 146 atoms): 66 to 804 s each on 16 vCPUs (AMD EPYC, Intel Xeon)."]}